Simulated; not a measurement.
{"title": "H dissolved in V₂AlC, between its sites and at its vacancies", "series": ["H in conducting carbides, at vacancies", "H in conducting carbides, between the sites", "Light impurities in V₂AlC, at Al vacancies", "Light impurities in V₂AlC, at C vacancies", "Light impurities in V₂AlC, at V vacancies", "Light impurities in V₂AlC, between the sites"], "method": "Plane-wave PAW DFT in VASP 6.6.1, in a neutral periodic cell of the ideal crystal, of fixed size, with no spin–orbit coupling. The supercells have no spin, though PBEsol tested the guest's main structures for a moment. The learned potentials PET-OMat-S 1.0 and PET-MAD-S 1.6 proposed structures and shaped the optimiser's steps, and give none of the values. r²SCAN relaxed them with quicker settings: a coarse 2×2×2 k-mesh, a smearing of 0.2 eV, a cutoff of 400 eV, and softer PAW datasets, some with fewer semicore shells. Those also gave the guest's force constants, by central differences with the host held still. Its final energies are single points at 500 eV, with the recommended or harder datasets, on a 5×5×5 mesh in the coarse mesh's density (Harris's energy), extrapolated from a smearing of 0.1 eV to none. For those each structure was given any symmetry that it had within 0.1 Å, and stretched to those datasets' lattice, which was relaxed at 800 eV. r²SCAN+rVV10, PBEsol and RPBE gave single points at those structures on the coarse mesh, stretched to each one's own lattice (for r²SCAN+rVV10 only to first order, by the pressure), and take r²SCAN's correction for the mesh and its force constants. Each relaxed its own gases and elements.", "search": "Each potential relaxed the guest from starts all over the crystal and within 2.8 Å of each vacancy, and shook the lowest forms. Forms with a neighbour of another element in the vacancy, and the guest at that neighbour's site, were also sought. r²SCAN screened the unlike low ones by single points, and relaxed the likeliest. A lower form can be missed, and the guest meets no other defect or guest. Twenty random cases were searched again, harder and from another seed but with the same potentials. They gave no lower interstitial, and one trap that was 0.04 eV lower. ", "definitions": "A solution energy is that of putting one guest atom in the crystal, in the lowest form found, and is positive where that costs energy. It's static unless it has the zero-point energies, of the guest and the gas alone. At a vacancy the guest may take the empty site or lie beside it, and the removed atom joins its own pure element (face-centred cubic Al; diamond; body-centred cubic V), so those energies are lower in a crystal that is poor in that element, and the sites are not for one equilibrium. A binding energy is that gained when an interstitial guest meets a vacancy that is already there. A solubility is the guests per host atom in equilibrium with 1 bar of each named gas, for an ideal gas and guests that don't meet. Above about −2 it only says how far the guest's activity must fall for the solution to be dilute, and any compound that the guest forms with the host would cap it. Values at a temperature count the guest's own harmonic vibrations and its equivalent places, but not the host's vibrations, expansion, melting or changes of phase, which can be worth a decade or two. A relaxation volume is the defect's swelling of the crystal at a fixed shape: the rise in the cell's pressure times its volume, over the bulk modulus for an even scaling of the perfect crystal. A free crystal's can differ much where the crystal is anisotropic or its atoms shift under pressure, and a small one even in sign. The strain energy is roughly what the even swelling would release, and hasn't been taken off.", "known_errors": "We found no sound measurement for this sort of guest and host, so these values are unchecked. In tests, a still finer mesh moved solution and binding energies by up to 0.07 eV (6%) in eight cases, harder datasets at 600 eV by up to 0.04 eV (1%) in six, and a self-consistent density moved five solution energies by up to 0.03 eV (1%). Seventeen metals' vacancies were within 3% of a second program's. The fine mesh's own correction can be 0.6 eV (20 to 60%), so the other methods, which borrow it, aren't wholly independent. The cell's size wasn't tested. Relaxation volumes come from the coarse mesh, and were up to 12% off for five interstitials, and probably about 20% for copper's vacancy, though one doubtful test gave 50%.", "host": {"name": "V₂AlC", "structure": "layered MAX phase", "space_group": "P6_3/mmc (194)", "r²SCAN lattice constants, Å": [2.886, 2.886, 13.117], "r²SCAN bulk modulus, under a uniform stretch with no relaxation, GPa": 218, "supercell": "128 sites, about 12 Å or more from their images", "formation energy, eV per atom": {"r²SCAN": -0.61, "r²SCAN+rVV10": -0.61, "PBEsol": -0.58, "RPBE": -0.55}, "r²SCAN mean Bader charges, e": {"V": 1.0, "Al": -0.28, "C": -1.73}}, "forms": {"as an interstitial": {"solution energy, eV": {"from H₂ gas": {"static": {"r²SCAN": 0.28, "r²SCAN+rVV10": 0.24, "PBEsol": 0.08, "RPBE": 0.44}, "with zero-point energies": {"r²SCAN": 0.32, "r²SCAN+rVV10": 0.27, "PBEsol": 0.12, "RPBE": 0.48}}}, "agreement": "r²SCAN, r²SCAN+rVV10, PBEsol and RPBE put the static solution energy from H₂ gas from 0.08 to 0.44 eV, a spread of 129% of r²SCAN's value.", "log₁₀ of the solubility in this form": {"under H₂": {"100 °C": {"r²SCAN": -7.4, "r²SCAN+rVV10": -6.8, "PBEsol": -4.7, "RPBE": -9.5}, "400 °C": {"r²SCAN": -5.7, "r²SCAN+rVV10": -5.4, "PBEsol": -4.3, "RPBE": -6.9}, "800 °C": {"r²SCAN": -4.9, "r²SCAN+rVV10": -4.7, "PBEsol": -4.0, "RPBE": -5.6}}}, "r²SCAN's lowest form": {"form": "The guest lies 1.95 Å from the nearest site, which is one of V.", "guest's nearest atoms' distances, Å": {"V": [1.93, 1.93, 1.93], "Al": [2.1, 2.1, 2.1], "C": [2.21]}, "guest's Bader charge, e": -0.81, "guest's Bader volume, Å³": 5.6, "quanta of the guest's vibrations, meV": [101, 101, 144], "relaxation volume, Å³": 0.6, "strain energy of the fixed cell, eV": 0.0, "atoms around the guest (x y z from it, Å)": "V 1.43 0.82 -1.00; V -1.43 0.82 -1.00; V 0.00 -1.65 -1.00; Al 0.00 1.74 1.17; Al 1.50 -0.87 1.17; Al -1.50 -0.87 1.17; C 0.00 0.00 -2.21; V 0.00 3.33 -1.01; V 2.89 -1.67 -1.01; V -2.89 -1.67 -1.01"}, "other low forms": [{"static energy over that form, eV": {"r²SCAN": 0.07, "r²SCAN+rVV10": 0.08, "PBEsol": 0.11, "RPBE": 0.06}, "in r²SCAN": {"form": "The guest lies 1.53 Å from the nearest site, which is one of Al.", "guest's nearest atoms' distances, Å": {"Al": [1.68], "V": [1.8, 1.8, 1.8]}, "guest's Bader charge, e": -0.88, "guest's Bader volume, Å³": 5.6, "quanta of the guest's vibrations, meV": [163, 163, 198], "relaxation volume, Å³": 1.9, "strain energy of the fixed cell, eV": 0.0, "atoms around the guest (x y z from it, Å)": "Al 0.00 0.00 -1.68; V 1.45 -0.84 0.64; V -1.45 -0.84 0.64; V 0.00 1.68 0.64; C 0.00 -1.67 1.77; C 1.45 0.84 1.77; C -1.45 0.84 1.77; V 0.00 0.00 2.90; Al 2.90 0.00 -1.53; Al -2.90 0.00 -1.53; Al -1.45 2.51 -1.53; Al 1.45 2.51 -1.53; Al 1.45 -2.51 -1.53; Al -1.45 -2.51 -1.53; V 2.89 1.67 0.63; V -2.89 1.67 0.63; V 0.00 -3.33 0.63"}}, {"static energy over that form, eV": {"r²SCAN": 0.24, "r²SCAN+rVV10": 0.25, "PBEsol": 0.3, "RPBE": 0.22}, "in r²SCAN": {"form": "The guest lies 1.67 Å from the nearest site, which is one of Al.", "guest's nearest atoms' distances, Å": {"Al": [1.87, 1.87, 1.87], "V": [1.94, 2.27]}, "guest's Bader charge, e": -0.99, "guest's Bader volume, Å³": 7.0, "quanta of the guest's vibrations, meV": [71, 142, 142], "relaxation volume, Å³": 1.0, "strain energy of the fixed cell, eV": 0.0, "atoms around the guest (x y z from it, Å)": "Al 1.61 -0.93 -0.15; Al -1.61 -0.93 -0.15; Al 0.00 1.86 -0.15; V 0.00 0.00 1.94; V 0.00 0.00 -2.27; Al 2.88 1.66 -0.15; Al -2.88 1.66 -0.15; Al 0.00 -3.33 -0.15"}}]}, "at the Al vacancy": {"lone vacancy's formation energy, eV": {"r²SCAN": 3.03, "r²SCAN+rVV10": 3.13, "PBEsol": 2.99, "RPBE": 2.72}, "solution energy, with the making of the vacancy, eV": {"from H₂ gas": {"static": {"r²SCAN": 2.22, "r²SCAN+rVV10": 2.27, "PBEsol": 2.05, "RPBE": 2.12}, "with zero-point energies": {"r²SCAN": 2.29, "r²SCAN+rVV10": 2.33, "PBEsol": 2.12, "RPBE": 2.19}}}, "binding energy, eV": {"static": {"r²SCAN": 1.09, "r²SCAN+rVV10": 1.1, "PBEsol": 1.02, "RPBE": 1.03}, "with zero-point energies": {"r²SCAN": 1.06, "r²SCAN+rVV10": 1.07, "PBEsol": 0.99, "RPBE": 1.0}}, "agreement": "r²SCAN, r²SCAN+rVV10, PBEsol and RPBE put the static binding energy from 1.02 to 1.10 eV, a spread of 7% of r²SCAN's value.", "log₁₀ of the vacancies per host atom that would trap half of the guests": {"100 °C": {"r²SCAN": -14.9, "r²SCAN+rVV10": -15.0, "PBEsol": -14.0, "RPBE": -14.1}, "400 °C": {"r²SCAN": -8.4, "r²SCAN+rVV10": -8.5, "PBEsol": -7.9, "RPBE": -8.0}, "800 °C": {"r²SCAN": -5.4, "r²SCAN+rVV10": -5.4, "PBEsol": -5.1, "RPBE": -5.1}}, "in r²SCAN": {"form": "The guest lies 1.25 Å from the nearest site, which is one of Al. Site with no atom of its own within 0.7 Å: Al (1.2 Å from the guest).", "guest's nearest atoms' distances, Å": {"V": [1.88, 1.88, 1.88]}, "guest's Bader charge, e": -0.53, "guest's Bader volume, Å³": 6.3, "quanta of the guest's vibrations, meV": [133, 136, 136], "relaxation volume, Å³": -1.1, "strain energy of the fixed cell, eV": 0.0, "atoms around the guest (x y z from it, Å)": "V 1.43 0.83 -0.90; V -1.43 0.83 -0.90; V 0.00 -1.66 -0.90; C -1.45 -0.84 -2.03; C 1.45 -0.84 -2.03; C 0.00 1.67 -2.03; Al 2.83 0.01 1.25; Al -2.83 0.01 1.25; Al 1.42 2.45 1.25; Al -1.42 2.45 1.25; Al -1.41 -2.45 1.25; Al 1.41 -2.45 1.25; V 0.00 0.00 -3.17; V 0.00 3.34 -0.91; V 2.89 -1.67 -0.91; V -2.89 -1.67 -0.91"}}, "at the C vacancy": {"lone vacancy's formation energy, eV": {"r²SCAN": 2.68, "r²SCAN+rVV10": 2.71, "PBEsol": 2.65, "RPBE": 2.4}, "solution energy, with the making of the vacancy, eV": {"from H₂ gas": {"static": {"r²SCAN": 1.76, "r²SCAN+rVV10": 1.74, "PBEsol": 1.52, "RPBE": 1.69}, "with zero-point energies": {"r²SCAN": 1.8, "r²SCAN+rVV10": 1.77, "PBEsol": 1.56, "RPBE": 1.73}}}, "binding energy, eV": {"static": {"r²SCAN": 1.21, "r²SCAN+rVV10": 1.21, "PBEsol": 1.2, "RPBE": 1.14}, "with zero-point energies": {"r²SCAN": 1.21, "r²SCAN+rVV10": 1.21, "PBEsol": 1.2, "RPBE": 1.14}}, "agreement": "r²SCAN, r²SCAN+rVV10, PBEsol and RPBE put the static binding energy from 1.14 to 1.21 eV, a spread of 6% of r²SCAN's value.", "log₁₀ of the vacancies per host atom that would trap half of the guests": {"100 °C": {"r²SCAN": -16.6, "r²SCAN+rVV10": -16.7, "PBEsol": -16.6, "RPBE": -15.8}, "400 °C": {"r²SCAN": -9.3, "r²SCAN+rVV10": -9.3, "PBEsol": -9.3, "RPBE": -8.8}, "800 °C": {"r²SCAN": -5.9, "r²SCAN+rVV10": -5.9, "PBEsol": -5.9, "RPBE": -5.6}}, "in r²SCAN": {"form": "The guest is on a site of C, 0.0 Å from its centre.", "guest's nearest atoms' distances, Å": {"V": [2.01, 2.01, 2.01, 2.01, 2.01, 2.01]}, "guest's Bader charge, e": -0.73, "guest's Bader volume, Å³": 4.9, "quanta of the guest's vibrations, meV": [103, 120, 120], "relaxation volume, Å³": -2.7, "strain energy of the fixed cell, eV": 0.0, "atoms around the guest (x y z from it, Å)": "V 0.00 1.65 1.14; V 1.43 -0.83 1.14; V -1.43 -0.83 1.14; V 1.43 0.83 -1.14; V -1.43 0.83 -1.14; V 0.00 -1.65 -1.14; C 2.88 0.00 0.00; C -2.88 0.00 0.00; C 1.44 2.49 0.00; C -1.44 2.49 0.00; C -1.44 -2.49 0.00; C 1.44 -2.49 0.00"}}, "at the V vacancy": {"lone vacancy's formation energy, eV": {"r²SCAN": 3.77, "r²SCAN+rVV10": 3.87, "PBEsol": 3.97, "RPBE": 3.54}, "solution energy, with the making of the vacancy, eV": {"from H₂ gas": {"static": {"r²SCAN": 3.41, "r²SCAN+rVV10": 3.47, "PBEsol": 3.3, "RPBE": 3.32}, "with zero-point energies": {"r²SCAN": 3.48, "r²SCAN+rVV10": 3.54, "PBEsol": 3.37, "RPBE": 3.39}}}, "binding energy, eV": {"static": {"r²SCAN": 0.64, "r²SCAN+rVV10": 0.63, "PBEsol": 0.75, "RPBE": 0.66}, "with zero-point energies": {"r²SCAN": 0.61, "r²SCAN+rVV10": 0.61, "PBEsol": 0.73, "RPBE": 0.63}}, "agreement": "r²SCAN, r²SCAN+rVV10, PBEsol and RPBE put the static binding energy from 0.63 to 0.75 eV, a spread of 19% of r²SCAN's value.", "log₁₀ of the vacancies per host atom that would trap half of the guests": {"100 °C": {"r²SCAN": -9.0, "r²SCAN+rVV10": -8.9, "PBEsol": -10.6, "RPBE": -9.3}, "400 °C": {"r²SCAN": -5.3, "r²SCAN+rVV10": -5.2, "PBEsol": -6.1, "RPBE": -5.4}, "800 °C": {"r²SCAN": -3.5, "r²SCAN+rVV10": -3.5, "PBEsol": -4.0, "RPBE": -3.6}}, "in r²SCAN": {"form": "The guest lies 1.24 Å from the nearest site, which is one of Al. Site with no atom of its own within 0.7 Å: Al (1.2 Å from the guest). An atom of Al (3.7 Å from the guest) stands on a site of V.", "guest's nearest atoms' distances, Å": {"V": [1.88, 1.89, 1.89]}, "guest's Bader charge, e": -0.53, "guest's Bader volume, Å³": 6.4, "quanta of the guest's vibrations, meV": [129, 133, 138], "relaxation volume, Å³": 0.4, "strain energy of the fixed cell, eV": 0.0, "atoms around the guest (x y z from it, Å)": "V 1.42 0.82 0.92; V -1.45 0.81 0.90; V -0.02 -1.66 0.90; C 1.43 -0.85 2.05; C -0.02 1.66 2.05; C -1.47 -0.85 2.04; Al 2.84 -0.02 -1.19; Al 1.40 2.47 -1.19; Al -1.45 2.44 -1.24; Al 1.39 -2.48 -1.24; Al -2.85 -0.01 -1.24; Al -1.43 -2.46 -1.24; V -0.02 -0.01 3.18; V -0.02 3.33 0.92; V 2.87 -1.69 0.92; V -2.91 -1.68 0.91"}}}, "run_times": ["a perfect crystal, relaxed in r²SCAN in VASP, 5 runs (1 to 8 atoms): 50 to 618 s each on 32 vCPUs (AMD EPYC, Intel Xeon).", "a perfect crystal, relaxed in PBEsol in VASP, 4 runs (1 to 8 atoms): 27 to 374 s each on 32 vCPUs (AMD EPYC).", "a perfect crystal, relaxed in RPBE in VASP, 4 runs (1 to 8 atoms): 27 to 439 s each on 32 vCPUs (AMD EPYC, Intel Xeon).", "a perfect crystal, relaxed in r²SCAN+rVV10 in VASP, 4 runs (1 to 8 atoms): 52 to 919 s each on 32 vCPUs (AMD EPYC).", "a reference gas, relaxed in r²SCAN in VASP, with its vibrations (2 atoms): 197 s on 16 vCPUs (AMD EPYC).", "a reference gas, relaxed in PBEsol in VASP, with its vibrations (2 atoms): 195 s on 16 vCPUs (AMD EPYC).", "a reference gas, relaxed in RPBE in VASP, with its vibrations (2 atoms): 90 s on 16 vCPUs (AMD EPYC).", "a reference gas, relaxed in r²SCAN+rVV10 in VASP, with its vibrations (2 atoms): 550 s on 16 vCPUs (AMD EPYC).", "single points in r²SCAN and r²SCAN+rVV10 in VASP, with Bader charges by critic2, and r²SCAN's levels on the fine mesh, 12 runs (127 to 129 atoms): 2,729 to 7,667 s each on 32 vCPUs (AMD EPYC, Intel Xeon).", "a PBEsol single point in VASP, on the coarse mesh, 12 runs (127 to 129 atoms): 748 to 1,202 s each on 16 vCPUs (AMD EPYC, Intel Xeon).", "a RPBE single point in VASP, on the coarse mesh, 12 runs (127 to 129 atoms): 985 to 1,765 s each on 16 vCPUs (AMD EPYC, Intel Xeon).", "a search for forms and paths with the learned potential PET-OMat-S 1.0, which only proposes structures (129 atoms): 1,226 s on 8 vCPUs (AMD EPYC).", "a search for forms and paths with the learned potential PET-MAD-S 1.6, which only proposes structures (129 atoms): 948 s on 8 vCPUs (AMD EPYC).", "the choice of the next runs, with any further paths from the learned potential PET-OMat-S 1.0, 4 runs: 2 to 3 s each on 4 vCPUs (AMD EPYC, Intel Xeon).", "a r²SCAN single point in VASP, to screen a proposed structure, 29 runs (127 to 129 atoms): 769 to 1,829 s each on 16 vCPUs (AMD EPYC, Intel Xeon).", "a r²SCAN relaxation in VASP, with the guest's force constants, 8 runs (128 to 129 atoms): 2,193 to 2,999 s each on 32 vCPUs (AMD EPYC, Intel Xeon).", "a r²SCAN search for a saddle in VASP, with the guest's force constants and a descent to its ends, 3 runs (129 atoms): 2,411 to 9,790 s each on 32 vCPUs (AMD EPYC).", "PBEsol single points in VASP, with and without spin, 5 runs (128 to 129 atoms): 1,973 to 3,096 s each on 16 vCPUs (AMD EPYC, Intel Xeon).", "a search for single sites' forms with the learned potential PET-MAD-S 1.6, which only proposes structures, 3 runs (127 atoms): 239 to 484 s each on 4 vCPUs (AMD EPYC).", "a search for single sites' forms with the learned potential PET-OMat-S 1.0, which only proposes structures, 6 runs (127 atoms): 14 to 316 s each on 4 vCPUs (AMD EPYC, Intel Xeon).", "a r²SCAN relaxation in VASP, 3 runs (127 atoms): 2,004 to 2,276 s each on 32 vCPUs (AMD EPYC).", "a search for the guest's forms at a vacancy with the learned potential PET-OMat-S 1.0, which only proposes structures, 6 runs (128 atoms): 110 to 268 s each on 8 vCPUs (AMD EPYC, Intel Xeon).", "a search for the guest's forms at a vacancy with the learned potential PET-MAD-S 1.6, which only proposes structures, 3 runs (128 atoms): 122 to 185 s each on 8 vCPUs (AMD EPYC, Intel Xeon)."]}